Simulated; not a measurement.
{"series": "Ordered monolayers: R = 11-hydroxyundecyl; R–SH → RS* + H*", "what_changes": "the face", "about": "These values are gathered from the members' own records, and the series may have further members that aren't given here. A pair of members is compared in the methods that have both. The methods disagree on it if two put it in opposite orders, each by more than any stated margin, and it's otherwise too close to tell if one is within that margin. Signs are counted likewise. A percentage is null where the mean size is within the margin. Agreement between methods doesn't show that they're right.", "quantities": [{"quantity": "the energy of the equation, per molecule, in eV", "members": [{"member": "bare AlN(10-10)", "note": "At 4.32 molecules per nm².", "rev-vdW-DF2": -3.92, "r²SCAN+rVV10": -4.1, "optB88-vdW": -4.36, "BEEF-vdW": -3.49}, {"member": "bare Cu₂O(111)", "note": "At 4.84 molecules per nm². The molecules have pulled 1 Cu a cell out of the face, so they may go on to etch it.", "rev-vdW-DF2": -2.62, "r²SCAN+rVV10": -2.78, "optB88-vdW": -3.04, "BEEF-vdW": -2.18}, {"member": "bare GaN(10-10)", "note": "At 4.06 molecules per nm².", "rev-vdW-DF2": -3.68, "r²SCAN+rVV10": -3.91, "optB88-vdW": -4.15, "BEEF-vdW": -3.19}, {"member": "bare anatase TiO₂(101)", "note": "At 5.17 molecules per nm². Protons moved as it relaxed. In each cell the molecules have given 1 to the face, where by the equation they give 2. The values are of the relaxed structure.", "rev-vdW-DF2": -1.72, "r²SCAN+rVV10": -1.87, "optB88-vdW": -2.2, "BEEF-vdW": -1.0}, {"member": "bare monoclinic HfO₂(-111)", "note": "At 4.58 molecules per nm². Protons moved as it relaxed. In each cell the molecules have given 1 to the face, where by the equation they give 2. The values are of the relaxed structure.", "rev-vdW-DF2": -2.11, "r²SCAN+rVV10": -2.3, "optB88-vdW": -2.56, "BEEF-vdW": -1.33}, {"member": "bare monoclinic HfO₂(001)", "note": "At 3.79 molecules per nm².", "rev-vdW-DF2": -2.4, "r²SCAN+rVV10": -2.67, "optB88-vdW": -2.85, "BEEF-vdW": -1.67}, {"member": "bare monoclinic WO₃(001)", "note": "At 3.69 molecules per nm². Protons moved as it relaxed. In each cell the molecules have given none to the face, where by the equation they give 2. The values are of the relaxed structure.", "rev-vdW-DF2": -1.92, "r²SCAN+rVV10": -1.99, "optB88-vdW": -2.39, "BEEF-vdW": -1.35}, {"member": "bare monoclinic ZrO₂(-111)", "note": "At 4.51 molecules per nm². Protons moved as it relaxed. In each cell the molecules have given 1 to the face, where by the equation they give 2. The values are of the relaxed structure.", "rev-vdW-DF2": -2.07, "r²SCAN+rVV10": -2.23, "optB88-vdW": -2.52, "BEEF-vdW": -1.32}, {"member": "bare rutile SnO₂(110)", "note": "At 4.66 molecules per nm². The layer closes the slab's gap, so electrons pass between the molecules and the slab. These functionals' gaps are too small, so the change of work function may be far off: for a thiol on SnO₂ that transfer made about 1 eV (40%) of it.", "rev-vdW-DF2": -2.18, "r²SCAN+rVV10": -2.34, "optB88-vdW": -2.6, "BEEF-vdW": -1.59}, {"member": "bare rutile TiO₂(110)", "note": "At 3.49 molecules per nm². Protons moved as it relaxed. In each cell the molecules have given 1 to the face, where by the equation they give 2. The values are of the relaxed structure.", "rev-vdW-DF2": -1.78, "r²SCAN+rVV10": -1.95, "optB88-vdW": -2.27, "BEEF-vdW": -1.03}, {"member": "bare wurtzite ZnO(10-10)", "note": "At 4.47 molecules per nm².", "rev-vdW-DF2": -2.71, "r²SCAN+rVV10": -2.89, "optB88-vdW": -3.15, "BEEF-vdW": -2.23}, {"member": "bare α-Al₂O₃(0001)", "note": "At 5.11 molecules per nm².", "rev-vdW-DF2": -2.34, "r²SCAN+rVV10": -2.4, "optB88-vdW": -2.8, "BEEF-vdW": -1.88}], "agreement": {"margin": 0.1, "r²SCAN+rVV10 against rev-vdW-DF2": {"on_each_member's_sign": {"agree": 12, "disagree": 0}, "on_each_pair's_order": {"agree": 58, "disagree": 0, "too_close_to_tell": 8}, "mean_difference": -0.165, "mean_absolute_difference_as_percent_of_the_mean_size": 6.7, "mean_absolute_difference_in_changes_between_members_as_percent_of_their_mean_size": 8.3}, "optB88-vdW against rev-vdW-DF2": {"on_each_member's_sign": {"agree": 12, "disagree": 0}, "on_each_pair's_order": {"agree": 60, "disagree": 0, "too_close_to_tell": 6}, "mean_difference": -0.453, "mean_absolute_difference_as_percent_of_the_mean_size": 18.5, "mean_absolute_difference_in_changes_between_members_as_percent_of_their_mean_size": 3.4}, "BEEF-vdW against rev-vdW-DF2": {"on_each_member's_sign": {"agree": 12, "disagree": 0}, "on_each_pair's_order": {"agree": 58, "disagree": 0, "too_close_to_tell": 8}, "mean_difference": 0.599, "mean_absolute_difference_as_percent_of_the_mean_size": 24.4, "mean_absolute_difference_in_changes_between_members_as_percent_of_their_mean_size": 21.0}}}, {"quantity": "the change of work function, in eV"}]}